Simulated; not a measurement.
{"series": "The Σ39 (752)[-111] symmetric tilt boundary in CsCl type crystals", "what_changes": "the crystal", "about": "These values are gathered from the members' own records, and the series may have further members that aren't given here. A pair of members is compared in the methods that have both. The methods disagree on it if two put it in opposite orders, each by more than any stated margin, and it's otherwise too close to tell if one is within that margin. Signs are counted likewise. A percentage is null where the mean size is within the margin. Agreement between methods doesn't show that they're right.", "quantities": [{"quantity": "the boundary's energy, in J/m²", "methods_and_checks": [{"for": ["CoAl"], "about": "DFT at 0 K in the DFT code, on the lowest form that a search with potentials found, but for any that was set aside. The boundary has the crystal's own composition. The parted faces keep the boundary's repeat, with no larger reconstruction, and may keep part of the boundary. A larger repeat or a further search may find a weaker cut. Our energies of conducting compounds' boundaries have no lab check, as we found no usable measurement."}, {"for": ["IrAl", "NiAl", "RhAl", "RuAl"], "about": "DFT at 0 K in the DFT code, on the lowest form that a search with potentials found, but for any that was set aside. r²SCAN relaxed it, and PBEsol and RPBE are single points, scaled to their own bulk volumes. The boundary has the crystal's own composition. The parted faces keep the boundary's repeat, with no larger reconstruction, and may keep part of the boundary. A larger repeat or a further search may find a weaker cut. Our energies of conducting compounds' boundaries have no lab check, as we found no usable measurement."}], "members": [{"member": "CoAl"}, {"member": "IrAl", "r²SCAN": 1.467, "PBEsol": 1.41, "RPBE": 1.217}, {"member": "NiAl", "r²SCAN": 1.225, "PBEsol": 1.145, "RPBE": 0.998}, {"member": "RhAl", "r²SCAN": 1.576, "PBEsol": 1.522, "RPBE": 1.32}, {"member": "RuAl", "r²SCAN": 1.676, "PBEsol": 1.66, "RPBE": 1.479}]}, {"quantity": "the work of separation, in J/m²", "methods_and_checks": [{"for": ["CoAl"], "about": "DFT at 0 K in the DFT code, on the lowest form that a search with potentials found, but for any that was set aside. The boundary has the crystal's own composition. The parted faces keep the boundary's repeat, with no larger reconstruction, and may keep part of the boundary. A larger repeat or a further search may find a weaker cut. Our energies of conducting compounds' boundaries have no lab check, as we found no usable measurement."}, {"for": ["IrAl", "NiAl", "RhAl", "RuAl"], "about": "DFT at 0 K in the DFT code, on the lowest form that a search with potentials found, but for any that was set aside. r²SCAN relaxed it, and PBEsol and RPBE are single points, scaled to their own bulk volumes. The boundary has the crystal's own composition. The parted faces keep the boundary's repeat, with no larger reconstruction, and may keep part of the boundary. A larger repeat or a further search may find a weaker cut. Our energies of conducting compounds' boundaries have no lab check, as we found no usable measurement."}], "members": [{"member": "CoAl"}, {"member": "IrAl", "r²SCAN": 3.17, "PBEsol": 3.35, "RPBE": 2.6}, {"member": "NiAl", "r²SCAN": 2.97, "PBEsol": 3.12, "RPBE": 2.41}, {"member": "RhAl", "r²SCAN": 2.87, "PBEsol": 3.07, "RPBE": 2.33}, {"member": "RuAl", "r²SCAN": 3.67, "PBEsol": 3.92, "RPBE": 3.09}]}, {"quantity": "the excess volume, in Å³/Å²", "methods_and_checks": [{"for": ["CoAl"], "about": "DFT at 0 K in the DFT code, on the lowest form that a search with potentials found, but for any that was set aside. The boundary has the crystal's own composition. The parted faces keep the boundary's repeat, with no larger reconstruction, and may keep part of the boundary. A larger repeat or a further search may find a weaker cut. Our energies of conducting compounds' boundaries have no lab check, as we found no usable measurement."}, {"for": ["IrAl", "NiAl", "RhAl", "RuAl"], "about": "DFT at 0 K in the DFT code, on the lowest form that a search with potentials found, but for any that was set aside. r²SCAN relaxed it, and PBEsol and RPBE are single points, scaled to their own bulk volumes. The boundary has the crystal's own composition. The parted faces keep the boundary's repeat, with no larger reconstruction, and may keep part of the boundary. A larger repeat or a further search may find a weaker cut. Our energies of conducting compounds' boundaries have no lab check, as we found no usable measurement."}], "members": [{"member": "CoAl"}, {"member": "IrAl", "r²SCAN": 0.42}, {"member": "NiAl", "r²SCAN": 0.26}, {"member": "RhAl", "r²SCAN": 0.37}, {"member": "RuAl", "r²SCAN": 0.28}]}]}